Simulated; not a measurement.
{"material": "P6₃/mmc Ti₃Al(10-10) on R-3m RbNdSe₂(0001)", "family": "metals on semiconductors and insulators", "design": {"substrate": "RbNdSe2", "film": "Ti3Al", "fit": 1}, "method": "One abrupt interface between two stoichiometric slabs in vacuum, at 0 K, with the film strained to the substrate. Indices are on the axes of each space group's standard setting. Each crystal was relaxed beforehand in r²SCAN+rVV10 in VASP. The learned potential PET-MAD ranked its faces and endings, and with D3 chose the arrangement, and but for magnetic metals and some other magnets set the film's thinning and inner displacements and each slab's far face, which DFT holds as they are. r²SCAN+rVV10 in our DFT code (PAW, 480 eV, dipole correction) relaxed up to 6 Å on each side of the interface, and the same atoms of each slab alone, for up to three pairs of endings. The values are those of the pair with the highest work of separation less the cost of its two cuts, which is the potential's less what the bare slabs gain in DFT. Band edges are those of the unstrained bulk crystals in HSE06, plus any spin–orbit shift from r²SCAN in VASP, lined up by the atoms' potentials in each slab's middle, and followed to the interface along any field there.", "check_against_measurements": {"summary": "The barriers were compared with published measurements on 249 pairs, whatever face was measured and with a pair's two barriers related by its measured gap, and were 0.45 eV off for electrons and 0.53 for holes (root mean square), with the largest misses on wide gaps. Their differences between two substrates under one metal beat predicting none, though for electrons only narrowly without the gaps of over 5 eV, but those between two metals on one substrate didn't: they were 0.44 eV off against 0.38, though 70% of those measured at 0.2 eV or more had the right sign. The works were compared with those of 62 pairs, mostly from liquid drops on ceramics or glass and then raised by 28% (the median by which the solid metals' calculated surface energies exceed their liquids' measured surface tensions), and were 0.76 J/m² too high on average, most of all on nitrides, SiC and diamond, and their differences were worse than predicting none (1.04 against 0.54 J/m²). The dipole is unchecked. Where two metals' barriers were calculated to differ by 0.65 eV or more, the measured difference was typically a third of that, so a ranking of metals is the calculation's, and may not hold in real contacts. The 25 electron barriers that were calculated at 0.6 eV or less, with 1.5 eV or more for holes, were 0.5 eV too low on average. About a fifth of the library was added after this comparison: most of its magnets, ordered alloys and semimetals, every crystal of over 24 atoms, and those with Pr, Nd or a noble gas. Eleven electron barriers with those metals, seven of them Cr's, were then 0.77 eV off, or 0.43 without Cr on BN, which was 2.2 eV too low. Three more were stopped unfinished.", "properties": {"electron barrier": {"bar": "missed, with an error in a change of substrate of 0.63 eV, against a bar of 0.40 and 1.31 for predicting no change", "least_change_taken_as_resolved": "0.65 eV"}, "hole barrier": {"bar": "missed, with an error in a change of substrate of 0.80 eV, against a bar of 0.40 and 1.71 for predicting no change", "least_change_taken_as_resolved": "0.8 eV"}}, "failed": {"a barrier's change between two metals on one substrate": "an error of 0.44 eV, against a bar of 0.40 and 0.38 for predicting no change", "work of separation": "an error in a change of 1.04 J/m², against a bar of 0.45 and 0.54 for predicting no change"}}, "known_limit": "Against measurements of liquid metals on crystals with a gap, this method's works of separation did worse than predicting no change. They are those of ideal, clean faces, and can be many times the measured ones, above all on diamond, SiC and nitrides.", "warnings": ["The 4f electrons of Nd are held in the core, as for a trivalent atom, by pslibrary's PAW files with an added f projector that was set by agreement with VASP.", "In real RbNdSe₂, 4f levels can lie inside this gap, which may then be narrower, and neither code has them.", "Nothing tests how far the two crystals would react in time, or whether this interface could be grown. Other faces, endings or oxygen contents can give very different values."], "caution": "Some of these results are doubtful; see the notes after them.", "substrate": {"formula": "RbNdSe2", "space_group": "R-3m", "lattice_lengths_A": [4.344, 4.344, 23.773], "face": "(0001)", "cells_in_the_ending": 2, "outer_planes_before_relaxing": "Rb, Se₂ at 2.4 Å", "on_the_relaxed_bare_face": "each element's outermost atom lies at a depth of 0.0 Å for Rb, 2.0 Å for Se and 3.6 Å for Nd", "hse06_gap_eV": 2.51, "r2scan_rvv10_gap_without_spin_orbit_coupling_eV": 2.18, "spin_orbit_coupling_included": true, "bare_ionisation_energy_eV": 2.2, "bare_electron_affinity_eV": -0.31}, "film": {"formula": "Ti3Al", "space_group": "P6_3/mmc", "lattice_lengths_A": [5.74, 5.74, 4.624], "face": "(10-10)", "cells_in_the_ending": 1, "outer_planes_before_relaxing": "TiAl, Ti₂ at 0.8 Å, Ti₂ at 2.5 Å", "on_the_relaxed_bare_face": "each element's outermost atom lies at a depth of 0.0 Å for Ti and 0.1 Å for Al", "note": "The lattice lengths are the unstrained crystal's, and the bare levels the strained film's.", "bare_work_function_eV": 4.2}, "fit": "5 cells of Ti₃Al(10-10) on 8 of RbNdSe₂(0001), with [1-213] along [1-100], in 130.7 Å² and 216 atoms; the film is strained by +2.2% and −3.6% in the plane and +0.7% along its normal", "values": {"electron_barrier_eV": 2.45, "hole_barrier_eV": 0.06, "work_of_separation_J_per_m2": 0.24, "shortest_distance_across_A": 3.51, "interface_dipole_eV": 2.06}, "standard_errors": {"electron_barrier_eV": 0.2, "hole_barrier_eV": 0.2, "interface_dipole_eV": 0.2}, "definitions": {"electron_barrier_eV": "The substrate's conduction edge less the Fermi level.", "hole_barrier_eV": "The Fermi level less the substrate's valence edge.", "work_of_separation_J_per_m2": "The energy to part the interface into two relaxed slabs, with the film still strained.", "shortest_distance_across_A": "The shortest distance between an atom of the substrate and one of the film.", "interface_dipole_eV": "How far joining raises the film's levels against the substrate's, from where a common vacuum level puts them.", "standard_errors": "Rough allowances for tied endings, a field in a slab, charge in r²SCAN's bands or a semimetal's gap on the k-mesh. They aren't statistical, and leave out the method's own error."}, "search": ["the learned potential PET-MAD, with D3's dispersion, relaxed 32 placings of 2 pairs of endings, and has a work of separation of 0.40 J/m² for this one", "RbNdSe₂(0001) is made neutral by a partly filled outer plane, and ends, before relaxing and in 2 cells of its face, in Rb, Se₂ at 2.4 Å", "Ti₃Al ends, before relaxing and in one cell of its face, in TiAl, Ti₂ at 0.8 Å, Ti₂ at 2.5 Å", "the potential has no spin, and was given La in place of Nd"], "other_endings": ["in the same DFT with Ti₃Al ending in Ti₂, TiAl at 0.8 Å, TiAl at 2.5 Å, which ranks 0.13 J/m² behind: electron barrier 2.37 eV, hole barrier 0.14 eV, dipole +1.46 eV and work of separation 0.23 J/m², with a bare work function of 3.52 eV for Ti₃Al and Ti–Rb nearest across (its joined cell's furthest atom, of Rb, moved 0.38 Å; less sure, for charge in r²SCAN's own bands)"], "bonding": "shortest distance across 3.51 Å (Ti–Rb, the film's atom first); contacts within 1.17 times their covalent radii and 0.7 Å of both atoms' shortest: Ti–Rb 6.1 per nm² at 3.51–4.32 Å, Al–Rb 2.3 per nm² at 3.63–3.97 Å", "structure": {"cell_A": [[-6.516, -3.762, 0.0], [8.688, -15.048, 0.0], [0.0, 0.0, 53.76]], "symbols": "Rb Se Se Nd Nd Se Se Rb Rb Se Se Nd Nd Se Se Rb Rb Se Se Nd Nd Se Se Rb Rb Se Se Nd Nd Se Se Rb Rb Se Se Nd Nd Se Se Rb Rb Se Se Nd Nd Se Se Rb Rb Se Se Nd Nd Se Se Rb Rb Se Se Nd Nd Se Se Rb Rb Se Se Nd Nd Se Se Rb Rb Se Se Nd Nd Se Se Rb Rb Se Se Nd Nd Se Se Rb Rb Se Se Nd Nd Se Se Rb Ti Al Ti Ti Ti Ti Al Ti Ti Al Ti Ti Ti Ti Al Ti Ti Al Ti Ti Ti Ti Al Ti Ti Al Ti Ti Ti Ti Al Ti Ti Al Ti Ti Ti Ti Al Ti Ti Al Ti Ti Ti Ti Al Ti Ti Al Ti Ti Ti Ti Al Ti Ti Al Ti Ti Ti Ti Al Ti Ti Al Ti Ti Ti Ti Al Ti Ti Al Ti Ti Ti Ti Al Ti Ti Al Ti Ti Ti Ti Al Ti Ti Al Ti Ti Ti Ti Al Ti Ti Al Ti Ti Ti Ti Al Ti Ti Al Ti Ti Ti Ti Al Ti Ti Al Ti Ti Ti Ti Al Ti", "substrate_atoms": 96, "positions_from_the_learned_potential_A": [[2.14, -11.3, 6.93], [-0.0, -12.54, 9.0], [2.17, -8.78, 8.97], [4.36, -10.02, 10.62], [-0.02, -10.04, 10.65], [2.17, -11.29, 12.29], [-2.17, -11.29, 12.29], [2.17, -8.78, 14.64], [-0.0, -12.54, 14.64], [-0.0, -10.03, 16.99], [4.34, -10.03, 16.99], [-2.17, -11.29, 18.6], [2.17, -11.29, 18.6], [2.17, -8.78, 20.22], [-0.0, -12.54, 20.22], [4.34, -10.03, 22.57], [-0.0, -10.03, 22.57], [2.16, -11.31, 24.85], [-2.13, -11.27, 24.84], [-0.01, -12.52, 26.59], [2.19, -8.76, 26.46], [4.33, -10.01, 28.06], [0.05, -9.98, 28.17], [2.38, -11.16, 30.38], [-0.03, -7.54, 6.93], [-2.18, -8.78, 9.0], [-0.0, -5.02, 8.97], [2.19, -6.26, 10.62], [-2.19, -6.28, 10.65], [0.0, -7.52, 12.29], [-4.34, -7.52, 12.29], [0.0, -5.02, 14.64], [-2.17, -8.78, 14.64], [-2.17, -6.27, 16.99], [2.17, -6.27, 16.99], [-4.34, -7.52, 18.6], [-0.0, -7.52, 18.6], [0.0, -5.02, 20.22], [-2.17, -8.78, 20.22], [2.17, -6.27, 22.57], [-2.17, -6.27, 22.57], [-0.02, -7.53, 24.81], [-4.32, -7.52, 24.81], [-2.16, -8.79, 26.55], [0.01, -5.0, 26.45], [2.18, -6.25, 28.03], [-2.17, -6.25, 28.09], [0.1, -7.26, 30.27], [-2.2, -3.78, 6.93], [-4.35, -5.02, 9.0], [6.51, -16.3, 8.97], [0.01, -2.5, 10.62], [4.32, -17.57, 10.65], [-2.17, -3.76, 12.29], [-6.52, -3.76, 12.29], [-2.17, -1.25, 14.64], [-4.34, -5.02, 14.64], [-4.34, -2.51, 16.99], [0.0, -2.51, 16.99], [-6.52, -3.76, 18.6], [-2.17, -3.76, 18.6], [-2.17, -1.25, 20.22], [-4.34, -5.02, 20.22], [0.0, -2.51, 22.57], [-4.34, -2.51, 22.57], [-2.2, -3.76, 24.81], [8.67, -15.02, 24.84], [-4.38, -5.05, 26.5], [6.51, -16.29, 26.5], [-0.03, -2.53, 28.08], [-4.36, -2.56, 28.06], [-2.23, -3.77, 30.27], [4.32, -15.07, 6.93], [2.17, -16.3, 9.0], [4.34, -12.54, 8.97], [6.53, -13.78, 10.62], [2.15, -13.8, 10.65], [4.34, -15.05, 12.29], [-0.0, -15.05, 12.29], [4.34, -12.54, 14.64], [2.17, -16.3, 14.64], [2.17, -13.79, 16.99], [6.52, -13.79, 16.99], [-0.0, -15.05, 18.6], [4.34, -15.05, 18.6], [4.34, -12.54, 20.22], [2.17, -16.3, 20.22], [6.52, -13.79, 22.57], [2.17, -13.79, 22.57], [4.3, -15.05, 24.87], [-0.0, -15.04, 24.88], [2.11, -16.31, 26.59], [4.34, -12.55, 26.55], [6.48, -13.84, 28.19], [2.15, -13.77, 28.23], [4.2, -15.29, 30.29], [1.48, -11.23, 46.83], [4.31, -11.6, 46.76], [3.36, -9.1, 45.93], [-0.38, -13.35, 45.93], [5.71, -11.83, 44.31], [2.89, -11.37, 44.32], [4.74, -9.35, 43.46], [1.05, -13.49, 43.41], [4.31, -11.6, 41.86], [1.48, -11.23, 41.81], [-0.34, -13.28, 40.97], [3.3, -9.18, 40.97], [2.87, -11.44, 39.3], [5.74, -11.78, 39.3], [1.05, -13.49, 38.46], [4.74, -9.35, 38.41], [1.49, -11.23, 36.85], [4.31, -11.61, 36.81], [3.35, -9.11, 35.98], [-0.36, -13.35, 35.96], [5.7, -11.85, 34.32], [2.91, -11.37, 34.35], [4.72, -9.37, 33.48], [1.03, -13.52, 33.42], [0.61, -15.74, 46.83], [3.44, -16.12, 46.76], [2.49, -13.62, 45.93], [5.27, -14.1, 45.93], [4.84, -16.35, 44.31], [2.02, -15.89, 44.32], [3.87, -13.86, 43.46], [6.7, -14.24, 43.41], [3.44, -16.12, 41.86], [0.61, -15.75, 41.81], [5.31, -14.03, 40.97], [2.43, -13.69, 40.97], [2.0, -15.95, 39.3], [4.87, -16.29, 39.3], [6.7, -14.24, 38.46], [3.87, -13.86, 38.41], [0.62, -15.75, 36.85], [3.44, -16.12, 36.81], [2.46, -13.63, 35.97], [5.29, -14.09, 35.97], [4.85, -16.33, 34.33], [2.09, -15.87, 34.32], [3.87, -13.82, 33.54], [6.74, -14.19, 33.4], [-3.3, -5.96, 46.83], [-0.47, -6.34, 46.76], [-1.42, -3.84, 45.93], [1.36, -4.32, 45.93], [0.93, -6.57, 44.31], [-1.89, -6.11, 44.32], [-0.04, -4.08, 43.46], [-3.73, -8.22, 43.41], [-0.47, -6.34, 41.86], [-3.3, -5.96, 41.81], [1.4, -4.25, 40.97], [-1.48, -3.91, 40.97], [-1.91, -6.17, 39.3], [0.96, -6.51, 39.3], [-3.73, -8.22, 38.46], [-0.04, -4.08, 38.41], [-3.3, -5.96, 36.84], [-0.47, -6.34, 36.81], [-1.43, -3.85, 35.98], [1.37, -4.31, 35.97], [0.9, -6.58, 34.34], [-1.84, -6.11, 34.33], [-0.04, -4.09, 33.48], [-3.74, -8.23, 33.46], [-2.43, -1.45, 46.83], [0.4, -1.82, 46.76], [8.14, -14.37, 45.93], [-4.29, -3.57, 45.93], [-4.71, -5.82, 44.31], [-1.02, -1.59, 44.32], [-5.68, -3.33, 43.46], [-2.86, -3.71, 43.41], [0.4, -1.82, 41.86], [-2.43, -1.45, 41.81], [-4.25, -3.5, 40.97], [8.08, -14.45, 40.97], [-1.04, -1.65, 39.3], [-4.68, -5.76, 39.3], [-2.86, -3.71, 38.46], [-5.68, -3.33, 38.41], [-2.43, -1.45, 36.84], [0.4, -1.82, 36.8], [8.1, -14.38, 35.94], [-4.3, -3.56, 35.98], [-4.75, -5.83, 34.3], [-0.94, -1.56, 34.29], [-5.65, -3.3, 33.44], [-2.85, -3.7, 33.64], [2.35, -6.71, 46.83], [-1.34, -10.85, 46.76], [-2.28, -8.35, 45.93], [0.49, -8.84, 45.93], [0.06, -11.08, 44.31], [3.76, -6.86, 44.32], [-0.91, -8.59, 43.46], [1.92, -8.97, 43.41], [-1.34, -10.85, 41.86], [2.35, -6.72, 41.81], [0.53, -8.77, 40.97], [-2.34, -8.43, 40.97], [3.74, -6.92, 39.3], [0.09, -11.02, 39.3], [1.92, -8.97, 38.46], [-0.91, -8.6, 38.41], [2.35, -6.72, 36.85], [-1.34, -10.86, 36.81], [-2.32, -8.37, 35.97], [0.49, -8.84, 35.98], [0.01, -11.12, 34.31], [3.81, -6.85, 34.32], [-0.91, -8.62, 33.52], [1.92, -8.97, 33.6]], "relaxed_positions_A": [[2.14, -11.3, 6.93], [-0.0, -12.54, 9.0], [2.17, -8.78, 8.97], [4.36, -10.02, 10.62], [-0.02, -10.04, 10.65], [2.17, -11.29, 12.29], [-2.17, -11.29, 12.29], [2.17, -8.78, 14.64], [0.0, -12.54, 14.64], [0.0, -10.03, 16.99], [4.34, -10.03, 16.99], [-2.17, -11.29, 18.6], [2.17, -11.29, 18.6], [2.17, -8.78, 20.22], [0.0, -12.54, 20.22], [4.34, -10.03, 22.57], [0.0, -10.03, 22.57], [2.17, -11.29, 24.91], [-2.14, -11.28, 24.9], [-0.0, -12.53, 26.56], [2.2, -8.76, 26.51], [4.36, -10.02, 28.09], [0.04, -10.0, 28.13], [2.3, -11.27, 30.26], [-0.03, -7.54, 6.93], [-2.18, -8.78, 9.0], [-0.0, -5.02, 8.97], [2.19, -6.26, 10.62], [-2.19, -6.28, 10.65], [0.0, -7.52, 12.29], [-4.34, -7.52, 12.29], [0.0, -5.02, 14.64], [-2.17, -8.78, 14.64], [-2.17, -6.27, 16.99], [2.17, -6.27, 16.99], [-4.34, -7.52, 18.6], [0.0, -7.52, 18.6], [0.0, -5.02, 20.22], [-2.17, -8.78, 20.22], [2.17, -6.27, 22.57], [-2.17, -6.27, 22.57], [0.01, -7.54, 24.88], [-4.31, -7.53, 24.87], [-2.16, -8.79, 26.54], [0.03, -5.01, 26.47], [2.18, -6.24, 28.08], [-2.16, -6.25, 28.07], [0.01, -7.38, 30.21], [-2.2, -3.78, 6.93], [-4.35, -5.02, 9.0], [6.51, -16.3, 8.97], [0.01, -2.5, 10.62], [4.32, -17.57, 10.65], [-2.17, -3.76, 12.29], [-6.52, -3.76, 12.29], [-2.17, -1.25, 14.64], [-4.34, -5.02, 14.64], [-4.34, -2.51, 16.99], [0.0, -2.51, 16.99], [-6.52, -3.76, 18.6], [-2.17, -3.76, 18.6], [-2.17, -1.25, 20.22], [-4.34, -5.02, 20.22], [0.0, -2.51, 22.57], [-4.34, -2.51, 22.57], [-2.18, -3.76, 24.87], [8.68, -15.03, 24.89], [-4.36, -5.04, 26.49], [6.52, -16.29, 26.5], [0.01, -2.52, 28.05], [-4.34, -2.55, 28.07], [-2.11, -3.73, 30.15], [4.32, -15.07, 6.93], [2.17, -16.3, 9.0], [4.34, -12.54, 8.97], [6.53, -13.78, 10.62], [2.15, -13.8, 10.65], [4.34, -15.05, 12.29], [0.0, -15.05, 12.29], [4.34, -12.54, 14.64], [2.17, -16.3, 14.64], [2.17, -13.79, 16.99], [6.52, -13.79, 16.99], [0.0, -15.05, 18.6], [4.34, -15.05, 18.6], [4.34, -12.54, 20.22], [2.17, -16.3, 20.22], [6.52, -13.79, 22.57], [2.17, -13.79, 22.57], [4.31, -15.05, 24.91], [0.01, -15.04, 24.92], [2.13, -16.32, 26.56], [4.36, -12.54, 26.54], [6.49, -13.83, 28.16], [2.17, -13.79, 28.14], [4.2, -15.25, 30.24], [1.47, -11.22, 46.86], [4.3, -11.6, 46.79], [3.35, -9.1, 45.97], [-0.39, -13.35, 45.96], [5.7, -11.83, 44.35], [2.88, -11.37, 44.35], [4.73, -9.34, 43.49], [1.04, -13.48, 43.44], [4.3, -11.6, 41.89], [1.47, -11.23, 41.84], [-0.35, -13.27, 41.01], [3.29, -9.17, 41.01], [2.86, -11.43, 39.33], [5.73, -11.77, 39.33], [1.04, -13.48, 38.49], [4.73, -9.34, 38.44], [1.47, -11.22, 36.9], [4.3, -11.6, 36.81], [3.35, -9.11, 36.03], [-0.38, -13.34, 36.02], [5.7, -11.85, 34.36], [2.87, -11.34, 34.36], [4.72, -9.35, 33.51], [1.02, -13.51, 33.46], [0.6, -15.74, 46.86], [3.43, -16.11, 46.79], [2.48, -13.61, 45.97], [5.26, -14.1, 45.96], [4.83, -16.34, 44.35], [2.01, -15.88, 44.35], [3.86, -13.86, 43.49], [6.68, -14.23, 43.44], [3.43, -16.11, 41.89], [0.6, -15.74, 41.84], [5.3, -14.03, 41.01], [2.42, -13.69, 41.01], [1.99, -15.94, 39.33], [4.86, -16.29, 39.33], [6.69, -14.23, 38.49], [3.86, -13.86, 38.44], [0.6, -15.74, 36.9], [3.43, -16.11, 36.81], [2.46, -13.62, 36.02], [5.27, -14.09, 36.02], [4.85, -16.36, 34.36], [2.03, -15.86, 34.35], [3.86, -13.84, 33.56], [6.71, -14.2, 33.44], [-3.31, -5.95, 46.86], [-0.48, -6.33, 46.79], [-1.43, -3.83, 45.97], [1.35, -4.32, 45.96], [0.92, -6.56, 44.35], [-1.9, -6.1, 44.35], [-0.05, -4.07, 43.49], [-3.74, -8.22, 43.44], [-0.48, -6.33, 41.89], [-3.31, -5.96, 41.84], [1.39, -4.25, 41.01], [-1.49, -3.91, 41.01], [-1.92, -6.16, 39.33], [0.95, -6.5, 39.33], [-3.74, -8.21, 38.49], [-0.05, -4.08, 38.44], [-3.31, -5.95, 36.89], [-0.48, -6.34, 36.81], [-1.42, -3.84, 36.02], [1.36, -4.31, 36.01], [0.92, -6.59, 34.36], [-1.89, -6.08, 34.36], [-0.06, -4.08, 33.53], [-3.74, -8.22, 33.42], [-2.44, -1.44, 46.86], [0.39, -1.82, 46.79], [8.13, -14.37, 45.97], [-4.3, -3.56, 45.96], [-4.72, -5.81, 44.35], [-1.03, -1.59, 44.35], [-5.7, -3.32, 43.49], [-2.87, -3.7, 43.44], [0.39, -1.82, 41.89], [-2.44, -1.44, 41.84], [-4.26, -3.49, 41.01], [8.07, -14.44, 41.01], [-1.05, -1.65, 39.33], [-4.69, -5.75, 39.33], [-2.87, -3.7, 38.49], [-5.69, -3.32, 38.44], [-2.44, -1.45, 36.89], [0.39, -1.82, 36.81], [8.1, -14.37, 36.01], [-4.32, -3.56, 36.02], [-4.73, -5.83, 34.36], [-1.01, -1.56, 34.35], [-5.67, -3.31, 33.51], [-2.87, -3.69, 33.57], [2.34, -6.71, 46.86], [-1.35, -10.84, 46.79], [-2.29, -8.35, 45.97], [0.48, -8.83, 45.96], [0.05, -11.08, 44.35], [3.75, -6.86, 44.35], [-0.92, -8.59, 43.49], [1.91, -8.97, 43.44], [-1.35, -10.85, 41.89], [2.34, -6.71, 41.84], [0.52, -8.76, 41.01], [-2.35, -8.42, 41.01], [3.73, -6.92, 39.33], [0.08, -11.02, 39.33], [1.91, -8.97, 38.49], [-0.92, -8.59, 38.44], [2.34, -6.71, 36.9], [-1.35, -10.85, 36.81], [-2.33, -8.36, 36.01], [0.47, -8.83, 36.03], [0.05, -11.12, 34.35], [3.75, -6.83, 34.36], [-0.91, -8.61, 33.56], [1.91, -8.96, 33.54]], "largest_force_eV_per_A": 0.054}, "notes_on_the_results": {"warnings": ["RbNdSe₂'s bare levels, and so the dipole, are those of its partly filled plane, and may be far from a real surface's. So may the line-up, where the crystals hardly bond.", "The Fermi level has reached r²SCAN's own valence band, whose carriers hold it back, so the barriers are less sure. The edges are read just behind the relaxed atoms."]}, "run_times": ["structure search with the learned potential PET-MAD and D3 (216 atoms): 206 s on 16 vCPUs (AMD EPYC).", "r²SCAN+rVV10 potentials and edges of a bulk crystal in our DFT code (4 atoms): 5 s on 16 vCPUs (AMD EPYC).", "HSE06 band edges of a bulk crystal in our DFT code (4 atoms): 32 s on 16 vCPUs (AMD EPYC).", "r²SCAN+rVV10 relaxation of a slab in our DFT code, 5 runs (96 to 216 atoms): 145 to 2,508 s each on 16 vCPUs (Intel Xeon).", "r²SCAN+rVV10 single point of a slab in our DFT code, 2 runs (216 atoms): 433 to 575 s each on 60 vCPUs (Intel Xeon).", "r²SCAN+rVV10 single point of a slab in our DFT code, 3 runs (96 to 120 atoms): 136 to 323 s each on 16 vCPUs (Intel Xeon)."]}